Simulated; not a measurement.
{"series": "The slip by 1/3[-1 2 -1 0] on (1 0 -1 0) in wurtzite InN, by biaxial strain", "what_changes": "the biaxial strain", "about": "These values are gathered from the members' own records, and the series may have further members that aren't given here. A pair of members is compared in the methods that have both. The methods disagree on it if two put it in opposite orders, each by more than any stated margin, and it's otherwise too close to tell if one is within that margin. Signs are counted likewise. A percentage is null where the mean size is within the margin. Agreement between methods doesn't show that they're right.", "quantities": [{"quantity": "the highest energy on the straight path, in mJ/m²", "methods_and_checks": [{"for": ["−2% of biaxial strain", "+2% of biaxial strain"], "about": "r²SCAN relaxed a member in the DFT code, with plane waves and PAW, and any other functional is a single point on that structure, scaled to its own volume but for HSE06 and TASK. The strain lies in the fault's plane, and the crystal is free along the normal. The energy of slip hasn't been checked against measurements. The effect of strain or of carriers hasn't been checked against measurements."}, {"for": ["none"], "about": "r²SCAN relaxed a member in the DFT code, with plane waves and PAW, and any other functional is a single point on that structure, scaled to its own volume but for HSE06 and TASK. The energy of slip hasn't been checked against measurements."}], "members": [{"member": "−2% of biaxial strain", "note": "In HSE06 the DFT code warned of gap_may_close. That is a numerical caution on a cell with little or no gap, and not a finding.", "r2SCAN": 1290.0, "HSE06": 1437.0, "PBEsol": 1214.0, "LDA": 1270.0}, {"member": "none", "note": "In HSE06 the DFT code warned of gap_may_close. That is a numerical caution on a cell with little or no gap, and not a finding.", "r2SCAN": 1496.0, "HSE06": 1637.0, "PBEsol": 1409.0, "LDA": 1480.0}, {"member": "+2% of biaxial strain", "note": "In HSE06 the DFT code warned of gap_may_close. That is a numerical caution on a cell with little or no gap, and not a finding.", "r2SCAN": 1653.0, "HSE06": 1786.0, "PBEsol": 1557.0, "LDA": 1640.0}], "agreement": {"margin": 5.0, "all methods": {"on_each_member's_sign": {"agree": 3, "disagree": 0}, "on_each_pair's_order": {"agree": 3, "disagree": 0}}, "HSE06 against r2SCAN": {"on_each_member's_sign": {"agree": 3, "disagree": 0}, "on_each_pair's_order": {"agree": 3, "disagree": 0}, "mean_difference": 140.0, "mean_absolute_difference_as_percent_of_the_mean_size": 9.5, "mean_absolute_difference_in_changes_between_members_as_percent_of_their_mean_size": 3.9}, "PBEsol against r2SCAN": {"on_each_member's_sign": {"agree": 3, "disagree": 0}, "on_each_pair's_order": {"agree": 3, "disagree": 0}, "mean_difference": -86.3, "mean_absolute_difference_as_percent_of_the_mean_size": 5.8, "mean_absolute_difference_in_changes_between_members_as_percent_of_their_mean_size": 5.5}, "LDA against r2SCAN": {"on_each_member's_sign": {"agree": 3, "disagree": 0}, "on_each_pair's_order": {"agree": 3, "disagree": 0}, "mean_difference": -16.3, "mean_absolute_difference_as_percent_of_the_mean_size": 1.1, "mean_absolute_difference_in_changes_between_members_as_percent_of_their_mean_size": 1.9}}}]}